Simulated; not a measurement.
{"formula": "Sc5In2Sb", "space_group": "I4/mcm", "property": "magnetic ground state among collinear orders", "method": {"name": "r²SCAN", "program": "dft", "known_error": "On metals with no moment on V to Ni or in an f shell in our tests, it told rightly whether a magnet has a net moment or is an antiferromagnet in 4 of 7, gave moments to 7 of 18 that have no magnetic order, and made weak magnets' moments several times too large. Its competing phases and elements may have used any of our builds. Put on one zero, their energies agreed within 0.13 meV per atom in nine of ten, but about one magnetic run in fifty ended in another state."}, "notes": ["The moments are spins alone, and a site's is that within a sphere whose radius is about 0.4 of its atom's shortest bond.", "A label such as Sc1 counts that element's sites, in the structure's order.", "The values with spin–orbit coupling rest on a further run, with no atom moved and the spins started along c. All the others leave it out.", "The polarisation is averaged over about 0.1 eV."], "caution": "Some of these results are doubtful; see the notes after them.", "structure": {"cell": {"a": 7.685, "c": 12.688}, "sites": [["Sc", "4c", 0, 0, 0], ["Sc", "16l", 0.1583, 0.6583, 0.1544], ["In", "8h", 0.3626, 0.8626, 0], ["Sb", "4a", 0, 0, 0.25]], "relaxed_in": "r²SCAN", "starting_structure": "a guess, made by putting other elements into a known structure and scaling its cell"}, "values": {"magnetic_order": "ferromagnetic", "kind_of_order_is_decided_in_this_method": true, "net_moment_μB_per_formula_unit": 2.32, "magnetisation_T": 0.14, "site_moments_μB": {"Sc1": 0.27, "Sc2": 0.3, "Sb": -0.05}, "spin_polarisation_at_fermi_level_percent": 64, "with_spin_orbit": {"sizes_of_spin_moments_μB": {"Sc": 0.3}, "net_spin_moment_μB_per_formula_unit": 2.36}, "without_it_on_the_same_k_points": {"sizes_of_spin_moments_μB": {"Sc": 0.3}, "net_spin_moment_μB_per_formula_unit": 2.36}, "list_of_orders": [{"order": "parallel spins", "energy_meV_per_magnetic_atom": 0}, {"order": "spins opposed in half of the bridged Sc2–Sc2 pairs at 3.43 Å and all of the Sc2–Sc2 pairs at 3.92 Å (0.3 μB on only 4/5 of the Sc)", "energy_meV_per_magnetic_atom": 8.0}, {"order": "spins opposed in 1/4 of the bridged Sc2–Sc2 pairs at 3.43 Å, half of the Sc2–Sc2 pairs at 3.92 Å and half of the Sc1–Sc1 pairs at 6.34 Å", "energy_meV_per_magnetic_atom": 9.5}]}, "ground_state": {"method": "r²SCAN", "program": "dft", "energy_above_hull_meV_per_atom": 66}, "notes_on_the_results": {"notes": ["By their coarse meshes of k-points, the list's energies can be several meV off.", "DFT often gives a metal weak moments that the real one lacks, so this one's may not be real.", "This is the lowest state found from 18 collinear starts. The list's distances and energies, per Sc, are from rougher runs with fewer k-points, on the structure relaxed from parallel spins. With the two compared states relaxed and with the full k-points, the best other state lies 7.5 meV per Sc higher. The list leaves out further states, from +10.2 up."]}}